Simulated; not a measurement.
{"title": "B dissolved in RuAl, between its sites and at its vacancies", "series": ["B in intermetallic compounds, at vacancies", "B in intermetallic compounds, between the sites", "Light impurities in RuAl, at Al vacancies", "Light impurities in RuAl, at Ru vacancies", "Light impurities in RuAl, between the sites"], "method": "Plane-wave PAW DFT in VASP 6.6.1, in a neutral periodic cell of the ideal crystal, of fixed size, with no spin–orbit coupling. The supercells have no spin, though PBEsol tested the guest's main structures for a moment. The learned potentials PET-MAD-S 1.6 and PET-OMat-S 1.0 proposed structures and shaped the optimiser's steps, and give none of the values. r²SCAN relaxed them with quicker settings: a coarse 2×2×2 k-mesh, a smearing of 0.2 eV, a cutoff of 400 eV, and softer PAW datasets, some with fewer semicore shells. Those also gave the guest's force constants, by central differences with the host held still. Its final energies are single points at 500 eV, with the recommended or harder datasets, on a 5×5×5 mesh in the coarse mesh's density (Harris's energy), extrapolated from a smearing of 0.1 eV to none. For those each structure was given any symmetry that it had within 0.1 Å, and stretched to those datasets' lattice, which was relaxed at 800 eV. r²SCAN+rVV10, PBEsol and RPBE gave single points at those structures on the coarse mesh, stretched to each one's own lattice (for r²SCAN+rVV10 only to first order, by the pressure), and take r²SCAN's correction for the mesh and its force constants. Each relaxed its own gases and elements.", "search": "Each potential relaxed the guest from starts all over the crystal and within 2.8 Å of each vacancy, and shook the lowest forms. Forms with a neighbour of another element in the vacancy, and the guest at that neighbour's site, were also sought. r²SCAN screened the unlike low ones by single points, and relaxed the likeliest. A lower form can be missed, and the guest meets no other defect or guest. Twenty random cases were searched again, harder and from another seed but with the same potentials. They gave no lower interstitial, and one trap that was 0.04 eV lower. ", "definitions": "A solution energy is that of putting one guest atom in the crystal, in the lowest form found, and is positive where that costs energy. It's static unless it has the zero-point energies, of the guest and the gas alone. At a vacancy the guest may take the empty site or lie beside it, and the removed atom joins its own pure element (face-centred cubic Al; hexagonal close-packed Ru), so those energies are lower in a crystal that is poor in that element, and the sites are not for one equilibrium. A binding energy is that gained when an interstitial guest meets a vacancy that is already there. A solubility is the guests per host atom in equilibrium with 1 bar of each named gas, for an ideal gas and guests that don't meet. Above about −2 it only says how far the guest's activity must fall for the solution to be dilute, and any compound that the guest forms with the host would cap it. Values at a temperature count the guest's own harmonic vibrations and its equivalent places, but not the host's vibrations, expansion, melting or changes of phase, which can be worth a decade or two. A relaxation volume is the defect's swelling of the crystal at a fixed shape: the rise in the cell's pressure times its volume, over the bulk modulus for an even scaling of the perfect crystal. A free crystal's can differ much where the crystal is anisotropic or its atoms shift under pressure, and a small one even in sign. The strain energy is roughly what the even swelling would release, and hasn't been taken off.", "known_errors": "We found no sound measurement for this sort of guest and host, so these values are unchecked. In tests, a still finer mesh moved solution and binding energies by up to 0.07 eV (6%) in eight cases, harder datasets at 600 eV by up to 0.04 eV (1%) in six, and a self-consistent density moved five solution energies by up to 0.03 eV (1%). Seventeen metals' vacancies were within 3% of a second program's. The fine mesh's own correction can be 0.6 eV (20 to 60%), so the other methods, which borrow it, aren't wholly independent. The cell's size wasn't tested. Relaxation volumes come from the coarse mesh, and were up to 12% off for five interstitials, and probably about 20% for copper's vacancy, though one doubtful test gave 50%.", "host": {"name": "RuAl", "structure": "CsCl type", "space_group": "Pm-3m (221)", "r²SCAN lattice constants, Å": [2.983, 2.983, 2.983], "r²SCAN bulk modulus, under a uniform stretch with no relaxation, GPa": 222, "supercell": "108 sites, about 13 Å or more from their images", "formation energy, eV per atom": {"r²SCAN": -0.72, "r²SCAN+rVV10": -0.71, "PBEsol": -0.63, "RPBE": -0.64}, "r²SCAN mean Bader charges, e": {"Ru": -2.05, "Al": 2.05}}, "forms": {"as an interstitial": {"solution energy, eV": {"from α-rhombohedral B": {"static": {"r²SCAN": 0.86, "r²SCAN+rVV10": 0.89, "PBEsol": 0.92, "RPBE": 0.83}}, "from B₂H₆, leaving H₂": {"static": {"r²SCAN": 0.98, "r²SCAN+rVV10": 0.93, "PBEsol": 0.98, "RPBE": 0.97}, "with zero-point energies": {"r²SCAN": 0.67, "r²SCAN+rVV10": 0.61, "PBEsol": 0.67, "RPBE": 0.67}}}, "agreement": "r²SCAN, r²SCAN+rVV10, PBEsol and RPBE put the static solution energy from α-rhombohedral B from 0.83 to 0.92 eV, a spread of 10% of r²SCAN's value.", "log₁₀ of the solubility in this form": {"under B₂H₆ and H₂": {"100 °C": {"r²SCAN": -5.6, "r²SCAN+rVV10": -4.8, "PBEsol": -5.6, "RPBE": -5.6}, "400 °C": {"r²SCAN": -0.8, "r²SCAN+rVV10": -0.4, "PBEsol": -0.8, "RPBE": -0.8}, "800 °C": {"r²SCAN": 1.5, "r²SCAN+rVV10": 1.8, "PBEsol": 1.5, "RPBE": 1.5}}}, "r²SCAN's lowest form": {"form": "The guest lies 1.49 Å from the nearest site, which is one of Al.", "guest's nearest atoms' distances, Å": {"Al": [1.97, 1.97], "Ru": [2.05, 2.05, 2.05, 2.05]}, "guest's Bader charge, e": -0.96, "guest's Bader volume, Å³": 9.0, "quanta of the guest's vibrations, meV": [74, 74, 112], "relaxation volume, Å³": 10.1, "strain energy of the fixed cell, eV": 0.05, "atoms around the guest (x y z from it, Å)": "Al 0.00 0.00 -1.97; Al 0.00 0.00 1.97; Ru -1.45 -1.45 0.00; Ru 1.45 1.45 0.00; Ru 1.45 -1.45 0.00; Ru -1.45 1.45 0.00; Al -2.98 0.00 1.52; Al 0.00 -2.98 1.52; Al 2.98 0.00 -1.52; Al 0.00 2.98 -1.52; Al 2.98 0.00 1.52; Al 0.00 2.98 1.52; Al -2.98 0.00 -1.52; Al 0.00 -2.98 -1.52"}}, "at the Al vacancy": {"lone vacancy's formation energy, eV": {"r²SCAN": 3.88, "r²SCAN+rVV10": 3.97, "PBEsol": 3.8, "RPBE": 3.55}, "solution energy, with the making of the vacancy, eV": {"from α-rhombohedral B": {"static": {"r²SCAN": 2.23, "r²SCAN+rVV10": 2.19, "PBEsol": 1.97, "RPBE": 2.05}}, "from B₂H₆, leaving H₂": {"static": {"r²SCAN": 2.35, "r²SCAN+rVV10": 2.22, "PBEsol": 2.02, "RPBE": 2.19}, "with zero-point energies": {"r²SCAN": 1.95, "r²SCAN+rVV10": 1.82, "PBEsol": 1.63, "RPBE": 1.8}}}, "binding energy, eV": {"static": {"r²SCAN": 2.51, "r²SCAN+rVV10": 2.67, "PBEsol": 2.76, "RPBE": 2.34}, "with zero-point energies": {"r²SCAN": 2.61, "r²SCAN+rVV10": 2.77, "PBEsol": 2.85, "RPBE": 2.43}}, "agreement": "r²SCAN, r²SCAN+rVV10, PBEsol and RPBE put the static binding energy from 2.34 to 2.76 eV, a spread of 17% of r²SCAN's value.", "log₁₀ of the vacancies per host atom that would trap half of the guests": {"100 °C": {"r²SCAN": -34.8, "r²SCAN+rVV10": -37.0, "PBEsol": -38.1, "RPBE": -32.4}, "400 °C": {"r²SCAN": -19.4, "r²SCAN+rVV10": -20.6, "PBEsol": -21.3, "RPBE": -18.1}, "800 °C": {"r²SCAN": -12.4, "r²SCAN+rVV10": -13.1, "PBEsol": -13.5, "RPBE": -11.5}}, "the lone vacancy, in r²SCAN": "Its lowest form found isn't the plain one. Site with no atom of its own within 0.7 Å: Ru (2.6 Å from the emptied site). An atom of Ru (0.3 Å from the emptied site) stands on a site of Al.", "in r²SCAN": {"form": "The guest is on a site of Al, 0.0 Å from its centre.", "guest's nearest atoms' distances, Å": {"Ru": [2.43, 2.43, 2.43, 2.43, 2.43, 2.43, 2.43, 2.43], "Al": [3.06, 3.06, 3.06, 3.06, 3.06, 3.06]}, "guest's Bader charge, e": -0.19, "guest's Bader volume, Å³": 8.6, "quanta of the guest's vibrations, meV": [25, 25, 25], "relaxation volume, Å³": -6.6, "strain energy of the fixed cell, eV": 0.02, "atoms around the guest (x y z from it, Å)": "Ru 1.40 -1.40 -1.40; Ru -1.40 1.40 -1.40; Ru 1.40 1.40 1.40; Ru -1.40 -1.40 -1.40; Ru 1.40 -1.40 1.40; Ru -1.40 1.40 1.40; Ru -1.40 -1.40 1.40; Ru 1.40 1.40 -1.40; Al -3.06 0.00 0.00; Al 0.00 0.00 3.06; Al 0.00 -3.06 0.00; Al 0.00 0.00 -3.06; Al 3.06 0.00 0.00; Al 0.00 3.06 0.00"}}, "at the Ru vacancy": {"lone vacancy's formation energy, eV": {"r²SCAN": 1.81, "r²SCAN+rVV10": 1.9, "PBEsol": 1.77, "RPBE": 1.62}, "solution energy, with the making of the vacancy, eV": {"from α-rhombohedral B": {"static": {"r²SCAN": 1.84, "r²SCAN+rVV10": 1.82, "PBEsol": 1.78, "RPBE": 1.83}}, "from B₂H₆, leaving H₂": {"static": {"r²SCAN": 1.96, "r²SCAN+rVV10": 1.86, "PBEsol": 1.84, "RPBE": 1.96}, "with zero-point energies": {"r²SCAN": 1.57, "r²SCAN+rVV10": 1.47, "PBEsol": 1.45, "RPBE": 1.58}}}, "binding energy, eV": {"static": {"r²SCAN": 0.83, "r²SCAN+rVV10": 0.96, "PBEsol": 0.91, "RPBE": 0.63}, "with zero-point energies": {"r²SCAN": 0.91, "r²SCAN+rVV10": 1.05, "PBEsol": 0.99, "RPBE": 0.71}}, "agreement": "r²SCAN, r²SCAN+rVV10, PBEsol and RPBE put the static binding energy from 0.63 to 0.96 eV, a spread of 40% of r²SCAN's value.", "log₁₀ of the vacancies per host atom that would trap half of the guests": {"100 °C": {"r²SCAN": -13.6, "r²SCAN+rVV10": -15.4, "PBEsol": -14.6, "RPBE": -10.9}, "400 °C": {"r²SCAN": -8.4, "r²SCAN+rVV10": -9.4, "PBEsol": -9.0, "RPBE": -6.9}, "800 °C": {"r²SCAN": -6.0, "r²SCAN+rVV10": -6.6, "PBEsol": -6.4, "RPBE": -5.1}}, "in r²SCAN": {"form": "The guest is on a site of Al, 0.36 Å from its centre. An atom of Al (2.8 Å from the guest) stands on a site of Ru.", "guest's nearest atoms' distances, Å": {"Ru": [2.17, 2.37, 2.37, 2.37, 2.51, 2.51, 2.51], "Al": [2.82]}, "guest's Bader charge, e": -0.21, "guest's Bader volume, Å³": 8.8, "quanta of the guest's vibrations, meV": [25, 25, 48], "relaxation volume, Å³": -3.8, "strain energy of the fixed cell, eV": 0.01, "atoms around the guest (x y z from it, Å)": "Ru -1.25 1.25 1.25; Ru 1.62 1.22 1.22; Ru -1.22 1.22 -1.62; Ru -1.22 -1.62 1.22; Ru 1.61 -1.61 1.06; Ru -1.06 -1.61 -1.61; Ru 1.61 1.06 -1.61; Al 1.63 -1.63 -1.63; Al 0.21 -0.21 2.81; Al -2.81 -0.21 -0.21; Al 0.21 2.81 -0.21; Al 0.14 -3.33 -0.14; Al 3.33 -0.14 -0.14; Al 0.14 -0.14 -3.33"}}}, "run_times": ["a perfect crystal, relaxed in r²SCAN in VASP, 5 runs (1 to 12 atoms): 42 to 417 s each on 32 vCPUs (AMD EPYC, Intel Xeon).", "a perfect crystal, relaxed in PBEsol in VASP, 4 runs (1 to 12 atoms): 27 to 209 s each on 32 vCPUs (AMD EPYC, Intel Xeon).", "a perfect crystal, relaxed in RPBE in VASP, 4 runs (1 to 12 atoms): 25 to 324 s each on 32 vCPUs (AMD EPYC).", "a perfect crystal, relaxed in r²SCAN+rVV10 in VASP, 4 runs (1 to 12 atoms): 52 to 400 s each on 32 vCPUs (AMD EPYC, Intel Xeon).", "a reference gas, relaxed in r²SCAN in VASP, with its vibrations, 2 runs (2 to 8 atoms): 197 to 926 s each on 16 vCPUs (AMD EPYC).", "a reference gas, relaxed in PBEsol in VASP, with its vibrations, 2 runs (2 to 8 atoms): 195 to 347 s each on 16 vCPUs (AMD EPYC).", "a reference gas, relaxed in RPBE in VASP, with its vibrations, 2 runs (2 to 8 atoms): 90 to 338 s each on 16 vCPUs (AMD EPYC).", "a reference gas, relaxed in r²SCAN+rVV10 in VASP, with its vibrations, 2 runs (2 to 8 atoms): 550 to 2,376 s each on 16 vCPUs (AMD EPYC).", "single points in r²SCAN and r²SCAN+rVV10 in VASP, with Bader charges by critic2, and r²SCAN's levels on the fine mesh, 7 runs (107 to 109 atoms): 3,276 to 5,226 s each on 32 vCPUs (AMD EPYC, Intel Xeon).", "a PBEsol single point in VASP, on the coarse mesh, 7 runs (107 to 109 atoms): 536 to 1,005 s each on 16 vCPUs (AMD EPYC, Intel Xeon).", "a RPBE single point in VASP, on the coarse mesh, 7 runs (107 to 109 atoms): 681 to 1,095 s each on 16 vCPUs (AMD EPYC, Intel Xeon).", "a search for forms and paths with the learned potential PET-MAD-S 1.6, which only proposes structures (109 atoms): 505 s on 8 vCPUs (AMD EPYC).", "a search for forms and paths with the learned potential PET-OMat-S 1.0, which only proposes structures (109 atoms): 298 s on 8 vCPUs (Intel Xeon).", "the choice of the next runs, with any further paths from the learned potential PET-MAD-S 1.6, 4 runs: 1 to 3 s each on 4 vCPUs (AMD EPYC).", "a r²SCAN single point in VASP, to screen a proposed structure, 15 runs (107 to 109 atoms): 390 to 1,652 s each on 16 vCPUs (AMD EPYC, Intel Xeon).", "a r²SCAN relaxation in VASP, with the guest's force constants, 6 runs (108 to 109 atoms): 1,143 to 3,457 s each on 32 vCPUs (AMD EPYC, Intel Xeon).", "a r²SCAN search for a saddle in VASP, with the guest's force constants and a descent to its ends, 2 runs (109 atoms): 1,260 to 3,485 s each on 32 vCPUs (AMD EPYC).", "PBEsol single points in VASP, with and without spin, 4 runs (108 to 109 atoms): 867 to 1,640 s each on 16 vCPUs (Intel Xeon).", "a search for single sites' forms with the learned potential PET-MAD-S 1.6, which only proposes structures, 2 runs (107 atoms): 273 to 316 s each on 4 vCPUs (AMD EPYC).", "a search for single sites' forms with the learned potential PET-OMat-S 1.0, which only proposes structures, 2 runs (107 atoms): 238 to 246 s each on 4 vCPUs (AMD EPYC).", "a r²SCAN relaxation in VASP, 2 runs (107 atoms): 880 to 1,251 s each on 32 vCPUs (AMD EPYC).", "a search for the guest's forms at a vacancy with the learned potential PET-MAD-S 1.6, which only proposes structures, 4 runs (108 atoms): 175 to 463 s each on 8 vCPUs (AMD EPYC, Intel Xeon).", "a search for the guest's forms at a vacancy with the learned potential PET-OMat-S 1.0, which only proposes structures, 2 runs (108 atoms): 119 to 230 s each on 8 vCPUs (AMD EPYC)."]}